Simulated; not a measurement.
{"series": "On β-ZrF₄(-111), one Zr atom takes one NH₃ after another", "what_changes": "their number", "about": "These values are gathered from the members' own records, and the series may have further members that aren't given here. A pair of members is compared in the methods that have both. The methods disagree on it if two put it in opposite orders, each by more than any stated margin, and it's otherwise too close to tell if one is within that margin. Signs are counted likewise. A percentage is null where the mean size is within the margin. Agreement between methods doesn't show that they're right.", "quantities": [{"quantity": "the energy to take up the last ligand, in eV", "methods_and_checks": ["A model of a step in thermal atomic layer etching. Materials and reagents are varied systematically, so this pair needn't be a known or workable etch. Each value is the energy of its equation's right side less the left, so a large positive one is a very unfavourable step. What isn't in square brackets is a gas. Each gas is the one written molecule, though some would condense or form dimers, as those of Al and Ga do strongly. Plane-wave PAW DFT, with no zero-point terms. Learned potentials proposed the structures, r²SCAN+rVV10 converged them, and any other method is a single point on those. RPBE has no dispersion term, so can put a state that dispersion binds, as it does a large adsorbed molecule, far too high. This sort of step hasn't been checked against measurements on surfaces. With two or more ligands on the atom, one search alone can miss a far lower form. "], "members": [{"member": "1", "note": "[surface] + NH₃ → [Zr with 1 NH₃].", "r²SCAN+rVV10": -1.26, "HSE06-D3(BJ)": -1.17, "rev-vdW-DF2": -1.09, "RPBE": -0.6, "ωB97M-V": -1.22}, {"member": "2", "note": "[Zr with 1 NH₃] + NH₃ → [Zr with 2 NH₃].", "r²SCAN+rVV10": -1.01, "HSE06-D3(BJ)": -0.91, "rev-vdW-DF2": -0.85, "RPBE": -0.26, "ωB97M-V": -0.97}], "agreement": {"margin": 0.03, "all methods but RPBE": {"on_each_member's_sign": {"agree": 2, "disagree": 0}, "on_each_pair's_order": {"agree": 1, "disagree": 0}}, "all methods": {"on_each_member's_sign": {"agree": 2, "disagree": 0}, "on_each_pair's_order": {"agree": 1, "disagree": 0}}, "HSE06-D3(BJ) against r²SCAN+rVV10": {"on_each_member's_sign": {"agree": 2, "disagree": 0}, "on_each_pair's_order": {"agree": 1, "disagree": 0}, "mean_difference": 0.095, "mean_absolute_difference_as_percent_of_the_mean_size": 8.4, "mean_absolute_difference_in_changes_between_members_as_percent_of_their_mean_size": 4.0}, "rev-vdW-DF2 against r²SCAN+rVV10": {"on_each_member's_sign": {"agree": 2, "disagree": 0}, "on_each_pair's_order": {"agree": 1, "disagree": 0}, "mean_difference": 0.165, "mean_absolute_difference_as_percent_of_the_mean_size": 14.5, "mean_absolute_difference_in_changes_between_members_as_percent_of_their_mean_size": 4.0}, "ωB97M-V against r²SCAN+rVV10": {"on_each_member's_sign": {"agree": 2, "disagree": 0}, "on_each_pair's_order": {"agree": 1, "disagree": 0}, "mean_difference": 0.04, "mean_absolute_difference_as_percent_of_the_mean_size": 3.5, "mean_absolute_difference_in_changes_between_members_as_percent_of_their_mean_size": 0.0}, "RPBE against r²SCAN+rVV10": {"on_each_member's_sign": {"agree": 2, "disagree": 0}, "on_each_pair's_order": {"agree": 1, "disagree": 0}, "mean_difference": 0.705, "mean_absolute_difference_as_percent_of_the_mean_size": 62.1, "mean_absolute_difference_in_changes_between_members_as_percent_of_their_mean_size": 36.0}}}, {"quantity": "the energy for the atom to leave with its ligands, in eV", "methods_and_checks": ["A model of a step in thermal atomic layer etching. Materials and reagents are varied systematically, so this pair needn't be a known or workable etch. Each value is the energy of its equation's right side less the left, so a large positive one is a very unfavourable step. What isn't in square brackets is a gas. Each gas is the one written molecule, though some would condense or form dimers, as those of Al and Ga do strongly. Plane-wave PAW DFT, with no zero-point terms. Learned potentials proposed the structures, r²SCAN+rVV10 converged them, and any other method is a single point on those. RPBE has no dispersion term, so can put a state that dispersion binds, as it does a large adsorbed molecule, far too high. This sort of step hasn't been checked against measurements on surfaces. With two or more ligands on the atom, one search alone can miss a far lower form. "], "members": [{"member": "1", "note": "[Zr with 1 NH₃] → [vacancy] + ZrF₄(NH₃).", "r²SCAN+rVV10": 2.95, "HSE06-D3(BJ)": 2.59, "rev-vdW-DF2": 2.18, "RPBE": 0.44, "ωB97M-V": 2.91}, {"member": "2", "note": "[Zr with 2 NH₃] → [vacancy] + ZrF₄(NH₃)₂.", "r²SCAN+rVV10": 3.1, "HSE06-D3(BJ)": 2.71, "rev-vdW-DF2": 2.29, "RPBE": 0.24, "ωB97M-V": 3.03}], "agreement": {"margin": 0.03, "all methods but RPBE": {"on_each_member's_sign": {"agree": 2, "disagree": 0}, "on_each_pair's_order": {"agree": 1, "disagree": 0}}, "all methods": {"on_each_member's_sign": {"agree": 2, "disagree": 0}, "on_each_pair's_order": {"agree": 0, "disagree": 1}}, "HSE06-D3(BJ) against r²SCAN+rVV10": {"on_each_member's_sign": {"agree": 2, "disagree": 0}, "on_each_pair's_order": {"agree": 1, "disagree": 0}, "mean_difference": -0.375, "mean_absolute_difference_as_percent_of_the_mean_size": 12.4, "mean_absolute_difference_in_changes_between_members_as_percent_of_their_mean_size": 20.0}, "rev-vdW-DF2 against r²SCAN+rVV10": {"on_each_member's_sign": {"agree": 2, "disagree": 0}, "on_each_pair's_order": {"agree": 1, "disagree": 0}, "mean_difference": -0.79, "mean_absolute_difference_as_percent_of_the_mean_size": 26.1, "mean_absolute_difference_in_changes_between_members_as_percent_of_their_mean_size": 26.7}, "ωB97M-V against r²SCAN+rVV10": {"on_each_member's_sign": {"agree": 2, "disagree": 0}, "on_each_pair's_order": {"agree": 1, "disagree": 0}, "mean_difference": -0.055, "mean_absolute_difference_as_percent_of_the_mean_size": 1.8, "mean_absolute_difference_in_changes_between_members_as_percent_of_their_mean_size": 20.0}, "RPBE against r²SCAN+rVV10": {"on_each_member's_sign": {"agree": 2, "disagree": 0}, "on_each_pair's_order": {"agree": 0, "disagree": 1}, "mean_difference": -2.69, "mean_absolute_difference_as_percent_of_the_mean_size": 88.8, "mean_absolute_difference_in_changes_between_members_as_percent_of_their_mean_size": 233.3}}}, {"quantity": "the energy of the whole removal from this site, in eV", "methods_and_checks": ["A model of a step in thermal atomic layer etching. Materials and reagents are varied systematically, so this pair needn't be a known or workable etch. Each value is the energy of its equation's right side less the left, so a large positive one is a very unfavourable step. What isn't in square brackets is a gas. Each gas is the one written molecule, though some would condense or form dimers, as those of Al and Ga do strongly. Plane-wave PAW DFT, with no zero-point terms. Learned potentials proposed the structures, r²SCAN+rVV10 converged them, and any other method is a single point on those. RPBE has no dispersion term, so can put a state that dispersion binds, as it does a large adsorbed molecule, far too high. This sort of step hasn't been checked against measurements on surfaces. With two or more ligands on the atom, one search alone can miss a far lower form. "], "members": [{"member": "1", "note": "[surface] + NH₃ → [vacancy] + ZrF₄(NH₃).", "r²SCAN+rVV10": 1.69, "HSE06-D3(BJ)": 1.42, "rev-vdW-DF2": 1.09, "RPBE": -0.16, "ωB97M-V": 1.69}, {"member": "2", "note": "[surface] + 2 NH₃ → [vacancy] + ZrF₄(NH₃)₂.", "r²SCAN+rVV10": 0.83, "HSE06-D3(BJ)": 0.63, "rev-vdW-DF2": 0.35, "RPBE": -0.62, "ωB97M-V": 0.84}], "agreement": {"margin": 0.03, "all methods but RPBE": {"on_each_member's_sign": {"agree": 2, "disagree": 0}, "on_each_pair's_order": {"agree": 1, "disagree": 0}}, "all methods": {"on_each_member's_sign": {"agree": 0, "disagree": 2}, "on_each_pair's_order": {"agree": 1, "disagree": 0}}, "HSE06-D3(BJ) against r²SCAN+rVV10": {"on_each_member's_sign": {"agree": 2, "disagree": 0}, "on_each_pair's_order": {"agree": 1, "disagree": 0}, "mean_difference": -0.235, "mean_absolute_difference_as_percent_of_the_mean_size": 18.7, "mean_absolute_difference_in_changes_between_members_as_percent_of_their_mean_size": 8.1}, "rev-vdW-DF2 against r²SCAN+rVV10": {"on_each_member's_sign": {"agree": 2, "disagree": 0}, "on_each_pair's_order": {"agree": 1, "disagree": 0}, "mean_difference": -0.54, "mean_absolute_difference_as_percent_of_the_mean_size": 42.9, "mean_absolute_difference_in_changes_between_members_as_percent_of_their_mean_size": 14.0}, "ωB97M-V against r²SCAN+rVV10": {"on_each_member's_sign": {"agree": 2, "disagree": 0}, "on_each_pair's_order": {"agree": 1, "disagree": 0}, "mean_difference": 0.005, "mean_absolute_difference_as_percent_of_the_mean_size": 0.4, "mean_absolute_difference_in_changes_between_members_as_percent_of_their_mean_size": 1.2}, "RPBE against r²SCAN+rVV10": {"on_each_member's_sign": {"agree": 0, "disagree": 2}, "on_each_pair's_order": {"agree": 1, "disagree": 0}, "mean_difference": -1.65, "mean_absolute_difference_as_percent_of_the_mean_size": 131.0, "mean_absolute_difference_in_changes_between_members_as_percent_of_their_mean_size": 46.5}}}, {"quantity": "the energy of the whole removal from the bulk crystal, in eV", "methods_and_checks": ["A model of a step in thermal atomic layer etching. Materials and reagents are varied systematically, so this pair needn't be a known or workable etch. Each value is the energy of its equation's right side less the left, so a large positive one is a very unfavourable step. What isn't in square brackets is a gas. Each gas is the one written molecule, though some would condense or form dimers, as those of Al and Ga do strongly. Plane-wave PAW DFT, with no zero-point terms. Learned potentials proposed the structures, r²SCAN+rVV10 converged them, and any other method is a single point on those. RPBE has no dispersion term, so can put a state that dispersion binds, as it does a large adsorbed molecule, far too high. This sort of step hasn't been checked against measurements on surfaces. With two or more ligands on the atom, one search alone can miss a far lower form. "], "members": [{"member": "1", "note": "[Zr's share of the crystal] + NH₃ → ZrF₄(NH₃).", "r²SCAN+rVV10": 1.53, "HSE06-D3(BJ)": 1.29, "rev-vdW-DF2": 0.96, "RPBE": -0.31, "ωB97M-V": 1.57}, {"member": "2", "note": "[Zr's share of the crystal] + 2 NH₃ → ZrF₄(NH₃)₂.", "r²SCAN+rVV10": 0.67, "HSE06-D3(BJ)": 0.5, "rev-vdW-DF2": 0.21, "RPBE": -0.77, "ωB97M-V": 0.72}], "agreement": {"margin": 0.03, "all methods but RPBE": {"on_each_member's_sign": {"agree": 2, "disagree": 0}, "on_each_pair's_order": {"agree": 1, "disagree": 0}}, "all methods": {"on_each_member's_sign": {"agree": 0, "disagree": 2}, "on_each_pair's_order": {"agree": 1, "disagree": 0}}, "HSE06-D3(BJ) against r²SCAN+rVV10": {"on_each_member's_sign": {"agree": 2, "disagree": 0}, "on_each_pair's_order": {"agree": 1, "disagree": 0}, "mean_difference": -0.205, "mean_absolute_difference_as_percent_of_the_mean_size": 18.6, "mean_absolute_difference_in_changes_between_members_as_percent_of_their_mean_size": 8.1}, "rev-vdW-DF2 against r²SCAN+rVV10": {"on_each_member's_sign": {"agree": 2, "disagree": 0}, "on_each_pair's_order": {"agree": 1, "disagree": 0}, "mean_difference": -0.515, "mean_absolute_difference_as_percent_of_the_mean_size": 46.8, "mean_absolute_difference_in_changes_between_members_as_percent_of_their_mean_size": 12.8}, "ωB97M-V against r²SCAN+rVV10": {"on_each_member's_sign": {"agree": 2, "disagree": 0}, "on_each_pair's_order": {"agree": 1, "disagree": 0}, "mean_difference": 0.045, "mean_absolute_difference_as_percent_of_the_mean_size": 4.1, "mean_absolute_difference_in_changes_between_members_as_percent_of_their_mean_size": 1.2}, "RPBE against r²SCAN+rVV10": {"on_each_member's_sign": {"agree": 0, "disagree": 2}, "on_each_pair's_order": {"agree": 1, "disagree": 0}, "mean_difference": -1.64, "mean_absolute_difference_as_percent_of_the_mean_size": 149.1, "mean_absolute_difference_in_changes_between_members_as_percent_of_their_mean_size": 46.5}}}]}